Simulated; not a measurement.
{"formula": "TaPt6Ag", "space_group": "P4/mmm", "property": "plasma frequency and Fermi velocity", "method": {"name": "r²SCAN", "program": "The DFT code and BoltzTraP2 26.3.1", "known_error": "In our tests on 28 metals, its plasma frequencies missed the measured ones by 13% in the median and were mostly too high, most of all in the magnets Fe and FeSn, at 1.7 and 2.6 times the measured."}, "notes": ["BoltzTraP2 interpolated the bands from 1014 irreducible k-points. The sums over the Fermi surface are at 300 K, without spin–orbit coupling. The plasma frequency is Drude's, unscreened. All electrons are taken to have one mean free path λ, which isn't calculated. Correlations that make electrons heavier are left out."], "values": {"plasma_frequency_eV": 4.65, "rms_fermi_velocity_1e5_m_per_s": 4.17, "resistivity_times_mean_free_path_1e-16_ohm_m2": 10.7, "lowest_plasma_frequency_eV": 3.88, "highest_plasma_frequency_eV": 4.99, "resistivity_times_mean_free_path_along_best_axis_1e-16_ohm_m2": 9.68, "resistivity_times_mean_free_path_along_worst_axis_1e-16_ohm_m2": 13.4}, "structure": {"cell": {"a": 3.984, "c": 7.865}, "sites": [["Ta", "1a", 0, 0, 0], ["Pt", "1c", 0.5, 0.5, 0], ["Pt", "1d", 0.5, 0.5, 0.5], ["Pt", "4i", 0, 0.5, 0.2409], ["Ag", "1b", 0, 0, 0.5]], "relaxed_in": "r²SCAN", "starting_structure": "a guess, made by putting other elements into another crystal's structure, and relaxing or resizing it with learned potentials"}, "ground_state": {"method": "r²SCAN", "program": "dft", "energy_above_hull_meV_per_atom": 0, "magnetic_order": "none"}, "notes_on_the_results": {"notes": ["The plasma frequency is 4.99 eV in the ab plane and 3.88 along c, with a root mean square of 4.65. On their own k-mesh, these sums have 0.74 states per eV and atom at the Fermi level.", "The resistivity times λ is 9.68 × 10⁻¹⁶ Ω m² in the ab plane and 13.4 along c, with a harmonic mean of 10.7."]}, "run_times": {"this_property": ["r²SCAN single point with band energies, 2 runs (8 atoms, 384 k-points): 17 s (bands at 72 k-points) and 21 s (bands at 165 k-points) on 4 vCPUs (AMD EPYC).", "r²SCAN single point with band energies, 5 runs (8 atoms, 384 k-points): from 7 s (bands at 320 k-points) to 24 s (bands at 1,014 k-points) on 16 vCPUs (AMD EPYC), summing to 72 s.", "BoltzTraP2, band interpolation and Boltzmann transport, 4 runs (8 atoms, 9 bands): from 7 s (72 irreducible k-points) to 18 s (1,014 irreducible k-points) on 4 vCPUs (AMD EPYC), summing to 48 s.", "Together these used 25 vCPU-minutes."]}}